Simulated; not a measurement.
{"reaction": "Ni(Me-amd)2 + CH3OH → Ni(Me-amd)(CH3O) + HMe-amd", "what": "Protolysis in the gas: the CH3O of CH3OH takes the place of Me-amd on Ni, and that leaves with its H.", "abbreviations": {"HMe-amd": "N,N'-dimethylacetamidine, C4H10N2", "Me-amd": "N,N'-dimethylacetamidinate, C4H9N2"}, "about": "One reaction of two uncharged molecules in the gas. The first is a precursor for atomic layer or chemical vapour deposition, a fragment of one or the product of its earlier exchanges, and the other a co-reactant, etchant, by-product or radical that it may meet. Such reactions run where doses overlap, and are only analogues of those on a surface. The reaction was listed by rule, so the same pair may react faster in another way, and its molecules may never have been made. Each is taken as a monomer, though some, such as BH3 and many of Al's, dimerise. Formulas show which atoms are joined, and no multiple bonds.", "method": {"program": "PySCF 2.15.1, in Gaussian basis sets with density fitting. Elements beyond Kr have scalar-relativistic core potentials, and lighter ones no relativity.", "search": "The learned potential OrbMol-v2 searched each molecule's shapes, conformers and spins. It sought the path from random guesses with the bonds half made, and by drawing the free molecules together, and followed each saddle down on both sides. Isomers of one complex are taken to interconvert freely.", "structures": "The lowest few forms of each molecule and the lowest path's saddles were relaxed in ωB97X-D3(BJ), in def2-TZVP with def2-SVP on C and H. So were that path's intermediates, and the reactants' complex and the deepest one where the potential binds them by over 34 kJ/mol, in one whole spin. That functional also gave the harmonic vibrations (by finite differences), the dipoles, the Mayer bond orders and the Hirshfeld charges, whose free atoms are spherical, spin-restricted Hartree–Fock ones. A structure that is marked as repeated is ωB97X-V's instead, as are its vibrations.", "energies": "Single points on those structures in def2-TZVPD, with no counterpoise correction. ωB97M-V is the main method, and each molecule has the spin that is lowest in it. Open shells are unrestricted, and so is a singlet saddle, pair's complex or molecule with a partly filled d shell, where ωB97X-D3(BJ) finds that lower. Those states were tested for stability only in that functional, from which the others start. The d⁰ molecules of Cr, Ru and Os were tested too, unless a doubt says otherwise, but are taken as open shells only where all four functionals prefer that by 8 kJ/mol or more, since exact exchange favours it. Other singlet molecules are restricted and untested. r²SCAN has no exact exchange, and usually puts barriers too low. Spin–orbit coupling is left out, but for the levels of free O, OH and halogen atoms, which are from separate first-order PBE0 runs in our DFT code.", "thermal_terms": "Ideal gases at 1 bar, of rigid rotors with unscaled harmonic vibrations, each in one conformer. The entropy of modes under about 100 cm⁻¹ is damped by Grimme's formula. All the methods share these terms.", "rates": "Transition-state theory from the free reactants over each saddle, with Eckart's tunnelling. That is in series with their meeting, as hard spheres 5 Å across, and with the products' parting, by detailed balance with such a meeting (or for a single product, with its falling apart at kT/h). They're forward rates, in the limit of high pressure, with any complex in a steady state. An error of 10 kJ/mol changes one eightfold at 300 °C. The shared entropies' error can be tenfold too, and isn't in the spread."}, "known_errors": ["Against measurements on small molecules, ωB97M-V missed three of our five marks. Its reaction enthalpies are off by 7 kJ/mol on average (8%) in 27 cases with no transition metal, which passed, and by 20 (24%) in 14 with one, which missed. Its 16 rates of abstraction are off threefold on average, which passed. Its 12 other rates are off twentyfold, and their changes between like cases by 106%, which missed. The worst are its only two of transition metals: Ti(NMe2)4 with NH3 is ten million times too slow, for no known reason, and Fe(CO)4 with H2, which changes spin, 20,000 times too fast. Its 20 activation energies are off by 7 kJ/mol (42%), which missed. In that order CCSD(T), which lacks that Ti case, is off by 6%, 16%, elevenfold, eightfold and 21%. Four more cases have no calculated rate. Nearly all the rates are of silanes and germanes, and none is of Mo, W, Ru, Rh or Ir, nor of an exchange between centres, a silylation, an addition to an oxo or a transfer of O.", "In 47 random cases with a rate, most of them small, a separate search from other random starts gave one over ten times higher in 1 (2%), by 300,000 times, and over ten times lower in 2.", "DFT refines only the potential's lowest saddle for a stage, unless that fails. "], "molecules": {"Ni(Me-amd)2": {"spin": "singlet", "other_spins_over_it_kJ_mol": {"triplet": {"ωB97M-V": 24.0, "PW6B95-D3(BJ)": 24.0, "PBE0-D3(BJ)": 18.0, "r²SCAN-D4": 35.5}}, "reacting_bonds": ["Ni–N 1.92 Å, order 0.61; summed over that group's 2 donor atoms, 1.21"], "charges_e": ["Ni +0.18"], "dipole_D": 0.03, "symmetry_number": 2}, "CH3OH": {"spin": "singlet", "reacting_bonds": ["H–O 0.96 Å, order 0.98"], "dipole_D": 1.78, "symmetry_number": 1}, "Ni(Me-amd)(CH3O)": {"spin": "triplet", "other_spins_over_it_kJ_mol": {"singlet, as one determinant that mixes spins (⟨S²⟩ is 0.70 in ωB97M-V), so the pure spin's gap can be twice this": {"ωB97M-V": 38.5, "PW6B95-D3(BJ)": 31.7, "PBE0-D3(BJ)": 34.9, "r²SCAN-D4": 33.7}}, "reacting_bonds": ["Ni–O 1.76 Å, order 0.98"], "charges_e": ["Ni +0.40"], "dipole_D": 3.82, "symmetry_number": 1}, "HMe-amd": {"spin": "singlet", "reacting_bonds": ["H–N 1.00 Å, order 0.97"], "dipole_D": 2.53, "symmetry_number": 1}}, "reaction_enthalpy_at_298_K_kJ_mol": {"ωB97M-V": 59.1, "PW6B95-D3(BJ)": 59.8, "PBE0-D3(BJ)": 53.8, "r²SCAN-D4": 64.5, "range": "10.7 kJ/mol, 18% of their mean size", "signs": "agree"}, "of_which_zero_point_kJ_mol": 0.5, "reaction_entropy_at_298_K_J_mol_K": 49.9, "ωB97M-V_reaction_free_energy_at_1_bar_kJ_mol": {"100 °C": 39.8, "200 °C": 33.9, "300 °C": 27.8, "400 °C": 21.7}, "paths": [{"whole_spin": "singlet", "tries": 88, "path": "The lowest found. A lower one may exist.", "stages": [{"repeated": "So it was repeated in ωB97X-V, which gave any structure and vibrations here. ", "saddle_between": "the reactants' complex and the products' complex, by descents on the potential, whose saddle is like this one", "imaginary_mode_cm-1": "126i", "enthalpy_over_the_free_reactants_at_298_K_kJ_mol": {"ωB97M-V": 9.6, "PW6B95-D3(BJ)": 10.3, "PBE0-D3(BJ)": 4.7, "r²SCAN-D4": 11.9, "range": "7.2 kJ/mol, 79% of their mean size", "signs": "agree"}, "of_which_zero_point_kJ_mol": 1.3, "entropy_at_298_K_J_mol_K": -160.2, "parting": ["Ni–N 1.92 Å, order 0.55; summed over that group's 2 donor atoms, 0.77", "H–O 1.00 Å, order 0.88"], "forming": ["Ni–O 2.23 Å, order 0.24", "H–N 1.74 Å, order 0.09"], "charge_on_the_first_reactants_atoms_e": -0.02, "spin_on_them": 0.03, "structure_Å": "Ni 0.00 0.00 0.00; C -2.71 0.47 1.59; H -3.57 0.11 0.98; H -2.42 -0.36 2.25; H -3.06 1.30 2.22; N -1.57 0.84 0.79; C -1.60 1.71 -0.20; C -2.77 2.60 -0.55; H -3.26 2.23 -1.46; H -2.42 3.63 -0.75; H -3.51 2.63 0.26; N -0.47 1.67 -0.90; C -0.29 2.38 -2.14; H -0.96 2.04 -2.95; H -0.44 3.47 -2.02; H 0.75 2.24 -2.49; C 2.34 -0.26 -1.97; H 3.06 -1.04 -2.29; H 1.60 -0.16 -2.77; H 2.90 0.70 -1.91; N 1.67 -0.61 -0.74; C 2.34 -0.84 0.39; C 3.85 -0.83 0.42; H 4.25 -1.24 1.35; H 4.21 0.21 0.31; H 4.25 -1.41 -0.42; N 1.57 -1.05 1.45; C 2.14 -1.11 2.78; H 2.78 -2.00 2.93; H 1.32 -1.17 3.51; H 2.74 -0.21 3.04; C -0.53 -3.09 -0.47; H -1.39 -3.05 -1.16; H 0.39 -2.95 -1.06; H -0.51 -4.09 0.01; O -0.69 -2.07 0.50; H 0.15 -1.98 1.02"}], "lowest_complexes_found": [{"what": "the products' complex", "enthalpy_over_the_free_reactants_at_298_K_kJ_mol": {"ωB97M-V": -58.2, "PW6B95-D3(BJ)": -49.6, "PBE0-D3(BJ)": -57.1, "r²SCAN-D4": -67.7, "range": "18.1 kJ/mol, 31% of their mean size", "signs": "agree"}, "entropy_at_298_K_J_mol_K": -175.2, "parting": ["Ni–N 1.94 Å, order 0.55; summed over that group's 2 donor atoms, 0.58", "H–O 1.60 Å, order 0.18"], "forming": ["Ni–O 1.86 Å, order 0.60", "H–N 1.05 Å, order 0.86"], "charge_on_the_first_reactants_atoms_e": 0.17}, {"what": "the reactants' complex", "enthalpy_over_the_free_reactants_at_298_K_kJ_mol": {"ωB97M-V": -34.5, "PW6B95-D3(BJ)": -31.5, "PBE0-D3(BJ)": -34.6, "r²SCAN-D4": -36.9, "range": "5.4 kJ/mol, 16% of their mean size", "signs": "agree"}, "entropy_at_298_K_J_mol_K": -143.8, "parting": ["Ni–N 1.92 Å, order 0.58; summed over that group's 2 donor atoms, 1.14", "H–O 0.98 Å, order 0.97"], "forming": ["Ni–O 3.35 Å, order 0.00", "H–N 1.95 Å, order 0.02"], "charge_on_the_first_reactants_atoms_e": 0.07}]}, {"whole_spin": "triplet", "tries": 264, "path": "The lowest found, which DFT didn't confirm whole, so it has no rate. A lower one may exist.", "stages": [{"no_saddle_in_DFT": "The potential has one between the reactants' complex and the products' complex. DFT converged no saddle from it.", "electronic_energy_of_the_potentials_saddle_over_the_free_reactants_kJ_mol": {"ωB97M-V": -28.9, "PW6B95-D3(BJ)": -20.5, "PBE0-D3(BJ)": -32.7, "r²SCAN-D4": -14.0, "range": "18.7 kJ/mol, 78% of their mean size", "signs": "agree"}}]}], "rates": {"whole_spin": "singlet", "caution": "Some of these results are doubtful; see the notes after them.", "°C": [100, 200, 300, 400], "log10_rate_constant_cm3_per_molecule_and_s": {"ωB97M-V": [-16.2, -15.7, -15.4, -15.1], "PW6B95-D3(BJ)": [-16.3, -15.8, -15.4, -15.2], "PBE0-D3(BJ)": [-15.5, -15.2, -14.9, -14.8], "r²SCAN-D4": [-16.6, -16.0, -15.6, -15.3], "range": [1.1, 0.8, 0.7, 0.5]}, "ωB97M-V_log10_chance_per_collision": [-6.8, -6.4, -6.1, -5.9], "ωB97M-V_limited_at_300_°C_by": "a saddle", "ωB97M-V_tunnelling_factor_at_the_highest_saddle": [1.0, 1.0, 1.0, 1.0], "notes_on_the_results": {"caution": ["The triplet path has no rate, and may lie lower, so the real rate may be far higher than the one given."]}}, "doubts": ["Some of these results are doubtful; see the notes after them."], "notes_on_the_results": {"doubts": ["The singlet saddle mixes spins (⟨S²⟩ is 0.55 in ωB97M-V, for 0), so one determinant describes it poorly, and nothing was projected out.", "The rate is the singlet path's, which the products in their lowest spins can reach only by a change of spin. That crossing wasn't calculated, and can make it far slower, unless they can first form in that spin at little cost.", "The triplet path has no rate, and may lie lower, so the real rate may be far higher than the one given."]}, "run_times": ["search over shapes, conformers and spins, with the learned potential OrbMol-v2 (31 atoms): 342 s on 16 vCPUs (AMD EPYC).", "ωB97X-D3(BJ) relaxations and vibrations, and single points in four functionals, in PySCF (31 atoms): 16,177 s on 16 vCPUs (AMD EPYC).", "search over shapes, conformers and spins, with the learned potential OrbMol-v2, 3 runs (6 to 21 atoms): 12 to 229 s each on 4 vCPUs (AMD EPYC).", "ωB97X-D3(BJ) relaxations and vibrations, and single points in four functionals, in PySCF (6 atoms): 31 s on 4 vCPUs (AMD EPYC).", "ωB97X-D3(BJ) relaxations and vibrations, and single points in four functionals, in PySCF, 2 runs (16 to 21 atoms): 518 to 9,275 s each on 8 vCPUs (Intel Xeon).", "search for a reaction's path, with the learned potential OrbMol-v2, 3 runs (37 atoms): 2,371 to 4,610 s each on 16 vCPUs (AMD EPYC).", "ωB97X-D3(BJ) saddle search and vibrations, and single points in four functionals, in PySCF, 2 runs (37 atoms): 8,779 to 41,478 s each on 32 vCPUs (AMD EPYC).", "ωB97X-V saddle search and vibrations, and single points in four functionals, in PySCF (37 atoms): 32,535 s on 32 vCPUs (AMD EPYC).", "ωB97X-D3(BJ) relaxation of a complex, its vibrations, and single points in four functionals, in PySCF, 2 runs (37 atoms): 5,137 to 5,457 s each on 32 vCPUs (AMD EPYC, Intel Xeon)."]}